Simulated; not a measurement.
{"formula": "BaGa2O4", "space_group": "Cmc2_1", "property": "band gap", "method": {"name": "HSE06, without phonons or spin–orbit coupling, but for the values that name the coupling", "program": "dft"}, "values": {"band_gap_eV": 4.93, "gap_type": "direct", "valence_top_at": "Γ", "conduction_bottom_at": "Γ", "least_direct_gap_eV": 4.93, "band_gap_with_spin_orbit_eV": 4.92}, "structure": {"cell": {"a": 8.51, "b": 18.835, "c": 5.336}, "sites": [["Ba", "4a", 0, 0.1195, 0], ["Ba", "4a", 0, 0.37, 0.4641], ["Ga", "8b", 0.2042, 0.2102, 0.4728], ["Ga", "8b", 0.216, 0.0442, 0.4936], ["O", "4a", 0, 0.0526, 0.4846], ["O", "4a", 0, 0.2205, 0.3655], ["O", "8b", 0.21, 0.3732, 0.8516], ["O", "8b", 0.2116, 0.2107, 0.818], ["O", "8b", 0.2244, 0.4635, 0.3241]], "relaxed_in": "r²SCAN", "starting_structure": "a guess, made by putting other elements into another crystal's structure, and relaxing or resizing it with learned potentials"}, "ground_state": {"method": "r²SCAN", "program": "dft", "energy_above_hull_meV_per_atom": 0, "band_gap_eV": 3.85, "magnetic_order": "none"}, "notes_on_the_results": {"notes": ["The gap with spin–orbit coupling is HSE06's, less the 0.01 eV that the coupling takes from the gap in r²SCAN on this structure."], "on_the_method": {"known_error": "In our tests on crystals other than halides to which it gave 4 to 6 eV, HSE06 missed 14 measured band gaps by 0.4 eV on average, nearly always too narrow, and 28 edges of absorption by as much, either way."}}, "run_times": {"this_property": ["HSE06 single point with band energies (28 atoms, 12 k-points, bands at 3 k-points): 2.2 min on 16 vCPUs (AMD EPYC).", "r²SCAN+SOC single point with band energies (28 atoms, 24 k-points, with a search for the band edges over many further k-points): 13 min on 16 vCPUs (AMD EPYC).", "Together these used 4.2 vCPU-hours.", "Of these, the runs added for a study of the band edges with spin–orbit coupling (methods run: r²SCAN+SOC) used 3.6 vCPU-hours.", "A calculation may also rest on runs that weren't added for it."]}}